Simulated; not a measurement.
{"series": "Adsorption of CHx on Si(100)-(2×1), with one OH and one H on each dimer, and every OH on the same side of the row", "what_changes": "the number of H", "about": "These values are gathered from the members' own records, and the series may have further members that aren't given here. A pair of members is compared in the methods that have both. The methods disagree on it if two put it in opposite orders, each by more than any stated margin, and it's otherwise too close to tell if one is within that margin. Signs are counted likewise. A percentage is null where the mean size is within the margin. Agreement between methods doesn't show that they're right.", "quantities": [{"quantity": "adsorption energy, in eV", "methods_and_checks": ["Plane-wave PAW DFT, with one adsorbate in a periodic slab's cell. A learned potential proposed the poses, r²SCAN+rVV10 relaxed the best, and the other functionals took its lowest structure, which they relaxed again on metals and left as it was elsewhere, so another form may be lower in them. Each value is for the lowest structure found in which the adsorbate stays whole, counted from the clean slab and the free adsorbate, and is negative for binding. A member that reacted in every start, or in effect in its lowest structure, is missing. Reactions weren't searched for and no barrier was calculated, so a member with no remark on a lower product may be only metastable too. Members can also differ in their cell, as each one's coverage shows, and unlike surfaces in their slab's thickness and in how fully they're ended."], "members": [{"member": "CH3", "note": "0.8 per nm²; C bonded to the surface's Si at 1.87 Å, with 1 Si–Si bond of the slab opened; counted from a metastable form of the clean slab; this state may have a partly filled band, so its energy may depend more than usual on the coverage; the search also met a lower product of a reaction, at -1.35 eV in r²SCAN+rVV10; its class is unchecked against measurements; its own record has a doubt", "r²SCAN+rVV10": -1.1, "rev-vdW-DF2": -1.27, "RPBE-D3": -1.01, "HSE06-D3": -1.13}, {"member": "CH4", "note": "0.8 per nm²; no bond to the surface; counted from a metastable form of the clean slab; its class is unchecked against measurements", "r²SCAN+rVV10": -0.14, "rev-vdW-DF2": -0.12, "RPBE-D3": -0.14, "HSE06-D3": -0.15, "ωB97M-V": -0.15}], "agreement": {"margin": 0.05, "all methods": {"on_each_member's_sign": {"agree": 2, "disagree": 0}, "on_each_pair's_order": {"agree": 1, "disagree": 0}}, "rev-vdW-DF2 against r²SCAN+rVV10": {"on_each_member's_sign": {"agree": 2, "disagree": 0}, "on_each_pair's_order": {"agree": 1, "disagree": 0}, "mean_difference": -0.075, "mean_absolute_difference_as_percent_of_the_mean_size": 15.3, "mean_absolute_difference_in_changes_between_members_as_percent_of_their_mean_size": 19.8}, "RPBE-D3 against r²SCAN+rVV10": {"on_each_member's_sign": {"agree": 2, "disagree": 0}, "on_each_pair's_order": {"agree": 1, "disagree": 0}, "mean_difference": 0.045, "mean_absolute_difference_as_percent_of_the_mean_size": 7.3, "mean_absolute_difference_in_changes_between_members_as_percent_of_their_mean_size": 9.4}, "HSE06-D3 against r²SCAN+rVV10": {"on_each_member's_sign": {"agree": 2, "disagree": 0}, "on_each_pair's_order": {"agree": 1, "disagree": 0}, "mean_difference": -0.02, "mean_absolute_difference_as_percent_of_the_mean_size": 3.2, "mean_absolute_difference_in_changes_between_members_as_percent_of_their_mean_size": 2.1}}}]}